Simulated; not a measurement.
{"series": "Diffusion of As in place of Si, with one Si vacancy, along grain boundaries of TiSi2 (C54)", "what_changes": "the boundary", "about": "These values are gathered from the members' own records, and the series may have further members that aren't given here. A pair of members is compared in the methods that have both. The methods disagree on it if two put it in opposite orders, each by more than any stated margin, and it's otherwise too close to tell if one is within that margin. Signs are counted likewise. A percentage is null where the mean size is within the margin. Agreement between methods doesn't show that they're right.", "quantities": [{"quantity": "migration barrier in the easiest direction, in eV", "methods_and_checks": ["r²SCAN forms and saddles in the DFT code, from a learned potential's search, with the other methods as single points on those structures, scaled to their own lattices. They're at 0 K, with one defect in a small periodic cell. Each migration barrier counts from the lowest state in its own cell, so a boundary that binds the mover can have a higher one than the crystal and still carry more. A migration barrier leaves out the cost of forming the defect. Antisites weren't sought beside a guest, while one of the host's own defects stands for any small group that was found with that atom less or more. Too few measurements could be compared to pass or fail our migration barriers in conducting compounds. The mean error of r²SCAN was 1.56 eV for 3 loosely measured activation energies of guests in films of TiN (205% of their size, with all of ours too high). Such measurements disagree widely, and a film may have open gaps between its grains."], "members": [{"member": "(011) twin boundary", "r²SCAN": 1.3, "PBEsol": 1.27, "RPBE": 1.22}, {"member": "(101) twin boundary", "r²SCAN": 1.91, "PBEsol": 1.87, "RPBE": 1.71}, {"member": "(131) twin boundary", "r²SCAN": 1.69, "PBEsol": 1.63, "RPBE": 1.56}, {"member": "(113) twin boundary", "r²SCAN": 1.14, "PBEsol": 1.38, "RPBE": 1.16}], "agreement": {"margin": 0.05, "all methods": {"on_each_member's_sign": {"agree": 4, "disagree": 0}, "on_each_pair's_order": {"agree": 5, "disagree": 1}}, "PBEsol against r²SCAN": {"on_each_member's_sign": {"agree": 4, "disagree": 0}, "on_each_pair's_order": {"agree": 5, "disagree": 1}, "mean_difference": 0.0275, "mean_absolute_difference_as_percent_of_the_mean_size": 6.1, "mean_absolute_difference_in_changes_between_members_as_percent_of_their_mean_size": 33.7}, "RPBE against r²SCAN": {"on_each_member's_sign": {"agree": 4, "disagree": 0}, "on_each_pair's_order": {"agree": 6, "disagree": 0}, "mean_difference": -0.0975, "mean_absolute_difference_as_percent_of_the_mean_size": 7.1, "mean_absolute_difference_in_changes_between_members_as_percent_of_their_mean_size": 26.3}}}, {"quantity": "segregation energy of the lowest state, in eV (negative where it's bound)", "methods_and_checks": ["r²SCAN forms and saddles in the DFT code, from a learned potential's search, with the other methods as single points on those structures, scaled to their own lattices. They're at 0 K, with one defect in a small periodic cell. Each migration barrier counts from the lowest state in its own cell, so a boundary that binds the mover can have a higher one than the crystal and still carry more. A migration barrier leaves out the cost of forming the defect. Antisites weren't sought beside a guest, while one of the host's own defects stands for any small group that was found with that atom less or more. Too few measurements could be compared to pass or fail our migration barriers in conducting compounds. The mean error of r²SCAN was 1.56 eV for 3 loosely measured activation energies of guests in films of TiN (205% of their size, with all of ours too high). Such measurements disagree widely, and a film may have open gaps between its grains. "], "members": [{"member": "(011) twin boundary", "r²SCAN": -0.58, "PBEsol": -0.61, "RPBE": -0.57}, {"member": "(101) twin boundary", "r²SCAN": -1.27, "PBEsol": -1.23, "RPBE": -1.12}, {"member": "(131) twin boundary", "r²SCAN": -1.3, "PBEsol": -1.24, "RPBE": -1.18}, {"member": "(113) twin boundary", "r²SCAN": -1.78, "PBEsol": -1.96, "RPBE": -1.7}], "agreement": {"margin": 0.05, "all methods": {"on_each_member's_sign": {"agree": 4, "disagree": 0}, "on_each_pair's_order": {"agree": 5, "disagree": 0, "too_close_to_tell": 1}}, "PBEsol against r²SCAN": {"on_each_member's_sign": {"agree": 4, "disagree": 0}, "on_each_pair's_order": {"agree": 5, "disagree": 0, "too_close_to_tell": 1}, "mean_difference": -0.0275, "mean_absolute_difference_as_percent_of_the_mean_size": 6.3, "mean_absolute_difference_in_changes_between_members_as_percent_of_their_mean_size": 21.8}, "RPBE against r²SCAN": {"on_each_member's_sign": {"agree": 4, "disagree": 0}, "on_each_pair's_order": {"agree": 5, "disagree": 0, "too_close_to_tell": 1}, "mean_difference": 0.09, "mean_absolute_difference_as_percent_of_the_mean_size": 7.3, "mean_absolute_difference_in_changes_between_members_as_percent_of_their_mean_size": 12.7}}}, {"quantity": "migration barrier in the easiest direction less the perfect crystal's, in eV", "methods_and_checks": ["r²SCAN forms and saddles in the DFT code, from a learned potential's search, with the other methods as single points on those structures, scaled to their own lattices. They're at 0 K, with one defect in a small periodic cell. Each migration barrier counts from the lowest state in its own cell, so a boundary that binds the mover can have a higher one than the crystal and still carry more. A migration barrier leaves out the cost of forming the defect. Antisites weren't sought beside a guest, while one of the host's own defects stands for any small group that was found with that atom less or more. Too few measurements could be compared to pass or fail our migration barriers in conducting compounds. The mean error of r²SCAN was 1.56 eV for 3 loosely measured activation energies of guests in films of TiN (205% of their size, with all of ours too high). Such measurements disagree widely, and a film may have open gaps between its grains."], "members": [{"member": "(011) twin boundary", "r²SCAN": 0.6, "PBEsol": 0.49, "RPBE": 0.52}, {"member": "(101) twin boundary", "r²SCAN": 1.21, "PBEsol": 1.09, "RPBE": 1.02}, {"member": "(131) twin boundary", "r²SCAN": 0.99, "PBEsol": 0.85, "RPBE": 0.86}, {"member": "(113) twin boundary", "r²SCAN": 0.44, "PBEsol": 0.6, "RPBE": 0.46}], "agreement": {"margin": 0.05, "all methods": {"on_each_member's_sign": {"agree": 4, "disagree": 0}, "on_each_pair's_order": {"agree": 5, "disagree": 1}}, "PBEsol against r²SCAN": {"on_each_member's_sign": {"agree": 4, "disagree": 0}, "on_each_pair's_order": {"agree": 5, "disagree": 1}, "mean_difference": -0.0525, "mean_absolute_difference_as_percent_of_the_mean_size": 16.4, "mean_absolute_difference_in_changes_between_members_as_percent_of_their_mean_size": 33.7}, "RPBE against r²SCAN": {"on_each_member's_sign": {"agree": 4, "disagree": 0}, "on_each_pair's_order": {"agree": 6, "disagree": 0}, "mean_difference": -0.095, "mean_absolute_difference_as_percent_of_the_mean_size": 13.0, "mean_absolute_difference_in_changes_between_members_as_percent_of_their_mean_size": 25.2}}}, {"quantity": "activation energy of that mover's dilute flux in the easiest direction less the perfect crystal's, in eV (with the segregation energy counted)", "methods_and_checks": ["r²SCAN forms and saddles in the DFT code, from a learned potential's search, with the other methods as single points on those structures, scaled to their own lattices. They're at 0 K, with one defect in a small periodic cell. Each migration barrier counts from the lowest state in its own cell, so a boundary that binds the mover can have a higher one than the crystal and still carry more. A migration barrier leaves out the cost of forming the defect. Antisites weren't sought beside a guest, while one of the host's own defects stands for any small group that was found with that atom less or more. Too few measurements could be compared to pass or fail our migration barriers in conducting compounds. The mean error of r²SCAN was 1.56 eV for 3 loosely measured activation energies of guests in films of TiN (205% of their size, with all of ours too high). Such measurements disagree widely, and a film may have open gaps between its grains. "], "members": [{"member": "(011) twin boundary", "r²SCAN": 0.02, "PBEsol": -0.12, "RPBE": -0.05}, {"member": "(101) twin boundary", "r²SCAN": -0.06, "PBEsol": -0.13, "RPBE": -0.11}, {"member": "(131) twin boundary", "r²SCAN": -0.31, "PBEsol": -0.39, "RPBE": -0.32}, {"member": "(113) twin boundary", "r²SCAN": -1.33, "PBEsol": -1.36, "RPBE": -1.24}], "agreement": {"margin": 0.05, "all methods": {"on_each_member's_sign": {"agree": 3, "disagree": 0, "too_close_to_tell": 1}, "on_each_pair's_order": {"agree": 5, "disagree": 0, "too_close_to_tell": 1}}, "PBEsol against r²SCAN": {"on_each_member's_sign": {"agree": 3, "disagree": 0, "too_close_to_tell": 1}, "on_each_pair's_order": {"agree": 5, "disagree": 0, "too_close_to_tell": 1}, "mean_difference": -0.08, "mean_absolute_difference_as_percent_of_the_mean_size": 18.6, "mean_absolute_difference_in_changes_between_members_as_percent_of_their_mean_size": 7.9}, "RPBE against r²SCAN": {"on_each_member's_sign": {"agree": 3, "disagree": 0, "too_close_to_tell": 1}, "on_each_pair's_order": {"agree": 6, "disagree": 0}, "mean_difference": -0.01, "mean_absolute_difference_as_percent_of_the_mean_size": 12.8, "mean_absolute_difference_in_changes_between_members_as_percent_of_their_mean_size": 12.1}}}]}